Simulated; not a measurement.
{"formula": "La2RuSn2", "space_group": "C2/m", "property": "orbital make-up of the electronic states", "method": {"name": "r²SCAN, with Löwdin's projections of the states", "program": "our DFT code", "known_error": "In our tests on 61 crystals, our DFT code and VASP agreed within 0.05 eV on a centre and 1 point on a share nine times in ten, but another choice of orbitals often changes a share by 10 to 60% of itself, and typically moves a centre by 0.1 eV, or by 0.3 for an early metal's d and 0.7 for a metal's p."}, "notes": ["Our DFT code projects the states on free atoms' orbitals, made orthogonal by Löwdin's method, and our own script averages over energy, so counts and shares are approximate.", "A shell's centre is the mean energy of the middle 80% of its filled states, over all its element's atoms, and its marks are the means around their 10% and 90% points. Its count includes its share of the bonds, so a formally empty shell has one too.", "Energies are from the Fermi level, and states are counted down to −12 eV, or −17 for La 5d, Sn 5s and Sn 5p. A shell may have gaps between its marks, so its centre is a mean and needn't be a level. Weight in a distant band can pull a mark far out, and the centre too.", "Densities of states are of both spins, and are converged to about 5%, except beside narrow peaks and in dips. Those at the Fermi level are averaged over about 0.1 eV, so beside a steep edge they take in its tail.", "The rest of the states lies in shells that aren't named, such as most elements' outer s, or in no orbital, as between the atoms. Most metals' empty p shells aren't projected on, so their neighbours' counts and shares take in part of that weight.", "The d shell of La is wide enough to take in part of the neighbours' states, so its weight in the filled states and at the Fermi level can be too high.", "The f shell of La is empty in the free atom, so its count is mixed in from other states, and its weight in the filled states and at the Fermi level depends much on the projection.", "These states are calculated without spin–orbit coupling, which would split Sn 5p."], "caution": "The crystal's structure or ground state is in some doubt; see the notes after the results.", "values": {"filled_shells": {"La 5d": {"electrons_per_atom": 2.1, "centre_eV": -1.77, "lower_mark_eV": -5.9, "upper_mark_eV": -0.2}, "La 4f": {"electrons_per_atom": 0.1, "centre_eV": -1.31, "lower_mark_eV": -3.9, "upper_mark_eV": -0.2}, "Ru 4d": {"electrons_per_atom": 7.5, "centre_eV": -1.71, "lower_mark_eV": -3.3, "upper_mark_eV": -0.5}, "Sn 5s": {"electrons_per_atom": 1.3, "centre_eV": -7.35, "lower_mark_eV": -8.3, "upper_mark_eV": -4.8}, "Sn 5p": {"electrons_per_atom": 2.7, "centre_eV": -2.2, "lower_mark_eV": -4.1, "upper_mark_eV": -0.6}}, "states_at_the_fermi_level_per_eV_per_atom": 0.69, "mean_states_per_eV_per_atom_in_ranges_from_the_fermi_level": {"−1.5 to 0 eV": 1.01, "−0.3 to 0 eV": 0.9, "0 to 0.3 eV": 0.59, "0 to 1.5 eV": 0.71}, "shares_at_the_fermi_level_percent": {"La 5d": 47, "Ru 4d": 23, "Sn 5p": 18, "La 4f": 4, "Sn 5s": 2, "the rest": 7}, "states_at_the_fermi_level_per_eV_per_atom_of_its_element": {"La 5d": 0.81, "La 4f": 0.072, "Ru 4d": 0.79, "Sn 5s": 0.027, "Sn 5p": 0.31}}, "structure": {"cell": {"a": 11.783, "b": 4.696, "c": 11.538, "beta": 120.52}, "sites": [["La", "4i", -0.0087, 0, 0.1661], ["La", "4i", 0.1856, 0, 0.603], ["Ru", "4i", 0.2764, 0, 0.1167], ["Sn", "4i", 0.3419, 0, 0.9265], ["Sn", "4i", 0.4976, 0, 0.6327]], "relaxed_in": "r²SCAN", "starting_structure": "a guess, made by putting other elements into a structure that a learned potential had relaxed, and scaling its cell"}, "ground_state": {"method": "r²SCAN", "program": "our DFT code", "energy_above_hull_meV_per_atom": 76, "magnetic_order": "ferromagnetic", "kind_of_order_is_decided_in_this_method": false}, "notes_on_the_results": {"notes": ["Within 1.5 eV of the Fermi level the density of states, per eV and atom and averaged over about 0.1 eV, is highest (1.27) at −1.40 eV. It stays above half of that from −2.93 to +0.08 eV, which reaches beyond those 1.5 eV. Within 1.5 eV of the Fermi level it is lowest (0.57) at +1.15 eV.", "The remaining notes are on the crystal's structure and ground state.", "The magnetic order is undecided, since the lowest states are too close to rank with confidence. DFT often gives a metal weak moments that the real one lacks, so this one's may not be real."]}, "run_times": {"this_property": ["Our DFT code, r²SCAN single point with density of states (10 atoms, 8×8×8 k-mesh, 16×16×16 k-mesh for the density of states, spin-polarised): 6.1 min on 16 vCPUs (AMD EPYC)."]}}